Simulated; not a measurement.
{"material": "Cc BiScO₃(010) on F-43m BeS(110)", "family": "junctions of semiconductors and insulators", "design": {"substrate": "BeS", "film": "BiScO3", "fit": 1}, "method": "One abrupt interface between two stoichiometric slabs in vacuum, at 0 K, with the film strained to the substrate. Indices are on the axes of each space group's standard setting. Each crystal was relaxed beforehand in r²SCAN+rVV10 in VASP. The learned potential PET-MAD ranked its faces and endings, and with D3 chose the arrangement, and but for magnetic metals and some other magnets set the film's thinning and inner displacements and each slab's far face, which DFT holds as they are. r²SCAN+rVV10 in our DFT code (PAW, 480 eV, dipole correction) relaxed up to 6 Å on each side of the interface, and the same atoms of each slab alone, for up to three pairs of endings. The values are those of the pair with the highest work of separation less the cost of its two cuts, which is the potential's less what the bare slabs gain in DFT. That pair's bare film is then compared, by its shape, with a table, made once beforehand, of the substrates that this library's calculations relaxed for the same cut of its face. Here the most like of them lies clearly above the lowest in a cell that tiles this one, of those with no more paired anions. So the film is also started from that lowest slab, strained to fit, and relaxed and run in the same way as the search's. It ends 0.17 J/m² lower, so the work of separation, the film's bare levels and the dipole are that film's. The field that carries the film's band edges to the interface in the joined cell is still fitted with the search's own film. Band edges are those of the unstrained bulk crystals in HSE06, plus any spin–orbit shift, lined up by the atoms' potentials in each slab's middle, and followed to the interface along any field there. The spin–orbit shifts of BiScO₃ are HSE06's own, on that build. They're how far the whole zone's edges move, against the mean potential, when the coupling is turned on.", "check_against_measurements": {"summary": "The valence offsets were compared with published measurements on 103 pairs, whatever face was measured, and the conduction offsets on 40, many of them derived from measured gaps. They were 0.91 and 0.93 eV off (root mean square). Half of the valence offsets were within 0.38 eV, but 19 missed by over 1 eV, and the worst by 3.9 eV. Sorted afterwards, those with a face that is said to be made neutral by a partly filled plane, or with a warning of a field, did no better than predicting no change, and those with a gap of over 6 eV were about 1.2 eV off. The work and the dipole are unchecked. About a fifth of the library was added after this comparison: most of its magnets, ordered alloys and semimetals, every crystal of over 24 atoms, and those with Pr, Nd or a noble gas.", "properties": {"valence offset": {"bar": "missed, with a mean error in a change of 0.92 eV, against a bar of 0.35 and 1.76 for predicting no change", "least_change_taken_as_resolved": "0.95 eV"}, "conduction offset": {"bar": "missed, with a mean error in a change of 0.70 eV, against a bar of 0.35 and 1.42 for predicting no change", "least_change_taken_as_resolved": "0.95 eV"}}}, "known_limit": "Our DFT code often warns that a k-mesh, which is shifted off Γ, lacks the crystal's symmetry. For 107 bulk crystals with that warning, the HSE06 gaps were within 0.1 eV of VASP's. Its effect on the slabs is untested.", "warnings": ["Nothing tests how far the two crystals would react in time, or whether this interface could be grown. Other faces, endings or oxygen contents can give very different values."], "caution": "Some of these results are doubtful; see the notes after them.", "substrate": {"formula": "BeS", "space_group": "F-43m", "lattice_lengths_A": [4.865, 4.865, 4.865], "face": "(110)", "cells_in_the_ending": 1, "outer_planes_before_relaxing": "BeS, BeS at 1.7 Å", "on_the_relaxed_bare_face": "each element's outermost atom lies at a depth of 0.0 Å for S and 0.5 Å for Be", "hse06_gap_eV": 4.08, "r2scan_rvv10_gap_without_spin_orbit_coupling_eV": 3.53, "spin_orbit_coupling_included": false, "bare_ionisation_energy_eV": 7.18, "bare_electron_affinity_eV": 3.1}, "film": {"formula": "BiScO3", "space_group": "Cc", "lattice_lengths_A": [9.855, 5.791, 10.05], "face": "(010)", "cells_in_the_ending": 1, "outer_planes_before_relaxing": "O₄, Bi₂O₂ at 0.9 Å, Sc₄ at 1.3 Å, Bi₂O₂ at 1.7 Å", "on_the_relaxed_bare_face": "each element's outermost atom lies at a depth of 0.0 Å for Bi, 1.0 Å for O and 1.9 Å for Sc", "note": "The lattice lengths are the unstrained crystal's, and the bare levels the strained film's.", "hse06_gap_eV": 3.52, "r2scan_rvv10_gap_without_spin_orbit_coupling_eV": 3.1, "spin_orbit_coupling_included": true, "bare_ionisation_energy_eV": 6.35, "bare_electron_affinity_eV": 2.83}, "fit": "1 cell of BiScO₃(010) on 6 of BeS(110), with [100] along [1-1-4], in 100.4 Å² and 272 atoms; the film is strained by +4.9% and +1.8% in the plane and −1.7% along its normal", "values": {"valence_offset_eV": -1.11, "conduction_offset_eV": -1.67, "work_of_separation_J_per_m2": 1.41, "shortest_distance_across_A": 1.56, "interface_dipole_eV": -1.94, "alignment": "staggered (type II), with the lower conduction edge in BiScO₃ and the higher valence edge in BeS"}, "standard_errors": {}, "definitions": {"valence_offset_eV": "The film's valence edge less the substrate's.", "conduction_offset_eV": "The film's conduction edge less the substrate's.", "work_of_separation_J_per_m2": "The energy to part the interface into two relaxed slabs, with the film still strained.", "shortest_distance_across_A": "The shortest distance between an atom of the substrate and one of the film.", "interface_dipole_eV": "How far joining raises the film's levels against the substrate's, from where a common vacuum level puts them."}, "search": ["the learned potential PET-MAD, with D3's dispersion, relaxed 32 placings, and has a work of separation of 1.65 J/m² for this one, against its own bare slabs", "BeS ends, before relaxing and in one cell of its face, in BeS, BeS at 1.7 Å", "BiScO₃ ends, before relaxing and in one cell of its face, in O₄, Bi₂O₂ at 0.9 Å, Sc₄ at 1.3 Å, Bi₂O₂ at 1.7 Å"], "other_endings": [], "bonding": "shortest distance across 1.56 Å (O–Be, the film's atom first); contacts within 1.17 times their covalent radii and 0.7 Å of both atoms' shortest: O–Be 5.0 per nm² at 1.56–1.58 Å, Sc–S 3.0 per nm² at 2.55–2.99 Å, Bi–S 3.0 per nm² at 2.61–2.95 Å", "structure": {"cell_A": [[3.44, 9.729, 0.0], [-10.32, 0.0, 0.0], [0.0, 0.0, 51.2]], "symbols": "Be S Be S Be S Be S Be S Be S Be S Be S Be S Be S Be S Be S Be S Be S Be S Be S Be S Be S Be S Be S Be S Be S Be S Be S Be S Be S Be S Be S Be S Be S Be S Be S Be S Be S Be S Be S Be S Be S Be S Be S Be S Be S Be S Be S Be S Be S Be S Be S Be S Be S Be S Be S Be S Be S Be S Be S Be S Be S Be S Be S Be S Be S Be S Be S Be S Be S O O O O O O Bi Bi Sc Sc Sc Sc Bi Bi O O O O O O O O O O O O Bi Bi Sc Sc Sc Sc Bi Bi O O O O O O O O O O O O Bi Bi Sc Sc Sc Sc Bi Bi O O O O O O O O O O O O Bi Bi Sc Sc Sc Sc Bi Bi O O O O O O O O O O O O Bi Bi Sc Sc Sc Sc Bi Bi O O O O O O O O O O O O Bi Bi Sc Sc Sc Sc Bi Bi O O O O O O O O O O O O Bi Bi Sc Sc Sc Sc Bi Bi O O O O O O", "substrate_atoms": 132, "positions_from_the_learned_potential_A": [[-3.44, 9.39, 7.07], [-5.16, 3.59, 6.58], [-5.16, 2.43, 8.33], [-6.88, 1.22, 8.39], [-3.44, 9.73, 10.12], [-5.16, 3.64, 10.09], [-5.16, 2.43, 11.81], [-6.88, 1.22, 11.81], [-6.88, 0.0, 13.53], [-5.16, 3.65, 13.53], [-5.16, 2.43, 15.25], [-6.88, 1.22, 15.25], [-6.88, 0.0, 16.97], [-5.16, 3.65, 16.97], [-5.16, 2.43, 18.69], [-6.88, 1.22, 18.69], [-6.89, 0.03, 20.44], [-5.17, 3.64, 20.41], [-5.16, 2.41, 22.12], [-6.91, 1.25, 22.18], [-7.0, 0.05, 24.0], [-5.13, 3.58, 23.9], [-6.88, 4.53, 7.07], [-5.16, 8.45, 6.58], [-5.16, 7.3, 8.33], [-6.88, 6.08, 8.39], [-6.88, 4.86, 10.12], [-5.16, 8.51, 10.09], [-5.16, 7.3, 11.81], [-6.88, 6.08, 11.81], [-6.88, 4.86, 13.53], [-5.16, 8.51, 13.53], [-5.16, 7.3, 15.25], [-6.88, 6.08, 15.25], [-6.88, 4.86, 16.97], [-5.16, 8.51, 16.97], [-5.16, 7.3, 18.69], [-6.88, 6.08, 18.69], [-6.88, 4.86, 20.37], [-5.15, 8.51, 20.41], [-5.12, 7.26, 22.12], [-6.87, 6.1, 22.08], [-6.83, 4.55, 23.36], [-5.17, 8.42, 23.83], [-0.0, 9.39, 7.07], [-1.72, 3.59, 6.58], [-1.72, 2.43, 8.33], [-3.44, 1.22, 8.39], [0.0, 9.73, 10.12], [-1.72, 3.64, 10.09], [-1.72, 2.43, 11.81], [-3.44, 1.22, 11.81], [-3.44, 0.0, 13.53], [-1.72, 3.65, 13.53], [-1.72, 2.43, 15.25], [-3.44, 1.22, 15.25], [-3.44, 0.0, 16.97], [-1.72, 3.65, 16.97], [-1.72, 2.43, 18.69], [-3.44, 1.22, 18.69], [-3.44, 0.0, 20.39], [-1.72, 3.63, 20.4], [-1.68, 2.38, 22.11], [-3.44, 1.23, 22.08], [-3.45, 0.02, 23.8], [-1.61, 3.55, 23.82], [-3.44, 4.53, 7.07], [-1.72, 8.45, 6.58], [-1.72, 7.3, 8.33], [-3.44, 6.08, 8.39], [-3.44, 4.86, 10.12], [-1.72, 8.51, 10.09], [-1.72, 7.3, 11.81], [-3.44, 6.08, 11.81], [-3.44, 4.86, 13.53], [-1.72, 8.51, 13.53], [-1.72, 7.3, 15.25], [-3.44, 6.08, 15.25], [-3.44, 4.86, 16.97], [-1.72, 8.51, 16.97], [-1.72, 7.3, 18.69], [-3.44, 6.08, 18.69], [-3.44, 4.84, 20.4], [-1.74, 8.54, 20.37], [-1.75, 7.27, 22.03], [-3.43, 6.03, 22.12], [-3.28, 4.8, 23.87], [-1.81, 8.55, 23.67], [-6.88, 9.39, 7.07], [-8.6, 3.59, 6.58], [-8.6, 2.43, 8.33], [0.0, 1.22, 8.39], [-6.88, 9.73, 10.12], [-8.6, 3.64, 10.09], [-8.6, 2.43, 11.81], [0.0, 1.22, 11.81], [-10.32, 0.0, 13.53], [-8.6, 3.65, 13.53], [-8.6, 2.43, 15.25], [0.0, 1.22, 15.25], [-10.32, 0.0, 16.97], [-8.6, 3.65, 16.97], [-8.6, 2.43, 18.69], [0.0, 1.22, 18.69], [-10.3, 0.0, 20.42], [-8.6, 3.65, 20.41], [-8.62, 2.47, 22.16], [0.03, 1.21, 22.13], [3.41, 9.69, 23.86], [-8.6, 3.78, 23.9], [-0.0, 4.53, 7.07], [1.72, 8.45, 6.58], [1.72, 7.3, 8.33], [0.0, 6.08, 8.39], [0.0, 4.86, 10.12], [1.72, 8.51, 10.09], [1.72, 7.3, 11.81], [0.0, 6.08, 11.81], [0.0, 4.86, 13.53], [1.72, 8.51, 13.53], [1.72, 7.3, 15.25], [0.0, 6.08, 15.25], [0.0, 4.86, 16.97], [1.72, 8.51, 16.97], [1.72, 7.3, 18.69], [0.0, 6.08, 18.69], [-0.01, 4.85, 20.38], [1.73, 8.52, 20.4], [1.68, 7.3, 22.1], [-0.02, 6.1, 22.03], [-0.07, 5.06, 23.85], [1.67, 8.46, 23.82], [-7.66, 5.53, 44.62], [-9.12, 0.29, 44.58], [-6.7, 2.32, 44.23], [-4.77, 6.79, 44.29], [-3.66, 2.84, 43.62], [-0.4, 5.19, 43.36], [-5.81, 5.06, 43.82], [-8.7, 2.09, 43.76], [-2.02, 3.74, 43.03], [1.49, 6.02, 43.17], [-5.21, 1.62, 43.13], [-5.14, 8.5, 43.42], [-1.7, 7.06, 42.97], [-1.83, 0.02, 42.87], [-3.1, 9.43, 42.9], [-7.15, 7.92, 42.82], [-1.12, 2.21, 42.11], [0.45, 7.68, 42.41], [-2.81, 5.32, 42.08], [-3.79, 0.46, 41.96], [-8.88, 0.83, 41.83], [-7.51, 5.32, 41.74], [-4.8, 7.69, 41.41], [-6.12, 2.23, 41.45], [-1.87, 7.61, 40.85], [2.05, 9.46, 40.77], [-7.03, 0.18, 40.91], [-6.89, 7.41, 40.77], [-0.12, 8.7, 40.49], [-0.08, 1.49, 40.46], [-3.57, 6.26, 40.41], [-6.96, 3.79, 40.36], [-3.54, 2.45, 40.08], [-0.19, 5.16, 40.0], [-4.98, 4.66, 40.04], [-9.01, 3.09, 40.02], [0.54, 7.08, 39.24], [-1.49, 2.42, 39.22], [-4.2, 0.54, 39.21], [-2.17, 5.26, 39.18], [-7.33, 5.27, 38.82], [-9.36, 0.53, 38.79], [-6.65, 2.42, 38.78], [-4.62, 7.09, 38.76], [-3.85, 3.02, 37.94], [0.19, 4.62, 37.94], [-5.33, 5.14, 37.95], [-8.67, 2.47, 37.94], [-1.84, 3.81, 37.6], [1.61, 6.25, 37.58], [-5.27, 1.39, 37.57], [-5.28, 8.68, 37.55], [-1.79, 7.33, 37.21], [-1.89, 0.28, 37.2], [-3.25, 9.48, 37.21], [-7.29, 7.88, 37.21], [-1.18, 2.22, 36.4], [0.23, 7.29, 36.37], [-2.48, 5.4, 36.37], [-3.89, 0.4, 36.33], [-9.05, 0.4, 35.98], [-7.64, 5.4, 35.94], [-4.93, 7.29, 35.93], [-6.34, 2.22, 35.91], [-2.13, 7.88, 35.09], [1.91, 9.48, 35.09], [-7.05, 0.28, 35.1], [-6.95, 7.33, 35.09], [-0.12, 8.68, 34.76], [-0.11, 1.39, 34.74], [-3.55, 6.25, 34.72], [-7.0, 3.81, 34.7], [-3.51, 2.47, 34.37], [-0.17, 5.14, 34.35], [-4.97, 4.62, 34.37], [-9.01, 3.02, 34.36], [0.54, 7.08, 33.55], [-1.49, 2.42, 33.53], [-4.2, 0.54, 33.52], [-2.17, 5.26, 33.48], [-7.33, 5.27, 33.13], [-9.36, 0.53, 33.09], [-6.65, 2.42, 33.08], [-4.62, 7.09, 33.06], [-3.85, 3.02, 32.25], [0.19, 4.62, 32.24], [-5.33, 5.14, 32.26], [-8.67, 2.47, 32.24], [-1.84, 3.81, 31.91], [1.61, 6.25, 31.89], [-5.27, 1.39, 31.87], [-5.28, 8.68, 31.85], [-1.79, 7.33, 31.52], [-1.89, 0.28, 31.51], [-3.25, 9.48, 31.52], [-7.29, 7.88, 31.52], [-1.18, 2.22, 30.7], [0.23, 7.29, 30.68], [-2.48, 5.4, 30.67], [-3.89, 0.4, 30.64], [-9.04, 0.44, 30.38], [-7.69, 5.41, 30.22], [-4.9, 7.37, 30.21], [-6.26, 2.22, 30.18], [-2.11, 7.89, 29.41], [1.89, 9.44, 29.39], [-7.08, 0.28, 29.42], [-6.94, 7.33, 29.41], [-0.16, 8.64, 29.1], [-0.0, 1.4, 29.11], [-3.55, 6.29, 29.04], [-7.06, 3.79, 28.98], [-3.57, 2.37, 28.76], [-0.1, 5.04, 28.76], [-5.07, 4.81, 28.74], [-8.97, 2.94, 28.87], [0.42, 7.04, 27.77], [-1.58, 2.1, 27.65], [-4.26, 0.55, 27.82], [-2.14, 5.21, 27.88], [-7.52, 5.03, 27.28], [-9.16, 0.4, 27.67], [-6.5, 2.53, 27.36], [-4.44, 7.17, 27.27], [-3.89, 3.19, 26.76], [0.12, 4.26, 26.82], [-5.29, 5.14, 26.61], [-8.52, 2.29, 26.46], [-1.88, 3.84, 26.37], [1.56, 6.24, 26.3], [-5.16, 1.55, 26.11], [-5.59, 8.63, 26.34], [-1.82, 7.12, 25.84], [-1.78, 0.1, 26.34], [-6.94, 0.71, 25.41], [-7.28, 7.68, 26.49], [0.01, 0.63, 25.28], [-0.14, 6.1, 25.02], [-3.05, 5.47, 25.28], [-3.49, 0.81, 25.13]], "relaxed_positions_A": [[-3.44, 9.39, 7.07], [-5.16, 3.59, 6.58], [-5.16, 2.43, 8.33], [-6.88, 1.22, 8.39], [-3.44, 9.73, 10.12], [-5.16, 3.64, 10.09], [-5.16, 2.43, 11.81], [-6.88, 1.22, 11.81], [-6.88, 0.0, 13.53], [-5.16, 3.65, 13.53], [-5.16, 2.43, 15.25], [-6.88, 1.22, 15.25], [-6.88, 0.0, 16.97], [-5.16, 3.65, 16.97], [-5.16, 2.43, 18.69], [-6.88, 1.22, 18.69], [-6.89, 0.03, 20.43], [-5.16, 3.64, 20.41], [-5.15, 2.4, 22.12], [-6.91, 1.25, 22.19], [-6.99, 0.06, 24.01], [-5.12, 3.57, 23.91], [-6.88, 4.53, 7.07], [-5.16, 8.45, 6.58], [-5.16, 7.3, 8.33], [-6.88, 6.08, 8.39], [-6.88, 4.86, 10.12], [-5.16, 8.51, 10.09], [-5.16, 7.3, 11.81], [-6.88, 6.08, 11.81], [-6.88, 4.86, 13.53], [-5.16, 8.51, 13.53], [-5.16, 7.3, 15.25], [-6.88, 6.08, 15.25], [-6.88, 4.86, 16.97], [-5.16, 8.51, 16.97], [-5.16, 7.3, 18.69], [-6.88, 6.08, 18.69], [-6.88, 4.85, 20.37], [-5.15, 8.51, 20.41], [-5.11, 7.26, 22.12], [-6.86, 6.1, 22.09], [-6.81, 4.54, 23.37], [-5.16, 8.43, 23.84], [-0.0, 9.39, 7.07], [-1.72, 3.59, 6.58], [-1.72, 2.43, 8.33], [-3.44, 1.22, 8.39], [0.0, 9.73, 10.12], [-1.72, 3.64, 10.09], [-1.72, 2.43, 11.81], [-3.44, 1.22, 11.81], [-3.44, 0.0, 13.53], [-1.72, 3.65, 13.53], [-1.72, 2.43, 15.25], [-3.44, 1.22, 15.25], [-3.44, 0.0, 16.97], [-1.72, 3.65, 16.97], [-1.72, 2.43, 18.69], [-3.44, 1.22, 18.69], [-3.43, 0.0, 20.4], [-1.72, 3.63, 20.4], [-1.68, 2.39, 22.12], [-3.43, 1.22, 22.1], [-3.44, 0.01, 23.82], [-1.59, 3.57, 23.83], [-3.44, 4.53, 7.07], [-1.72, 8.45, 6.58], [-1.72, 7.3, 8.33], [-3.44, 6.08, 8.39], [-3.44, 4.86, 10.12], [-1.72, 8.51, 10.09], [-1.72, 7.3, 11.81], [-3.44, 6.08, 11.81], [-3.44, 4.86, 13.53], [-1.72, 8.51, 13.53], [-1.72, 7.3, 15.25], [-3.44, 6.08, 15.25], [-3.44, 4.86, 16.97], [-1.72, 8.51, 16.97], [-1.72, 7.3, 18.69], [-3.44, 6.08, 18.69], [-3.43, 4.84, 20.4], [-1.74, 8.54, 20.38], [-1.75, 7.27, 22.03], [-3.42, 6.03, 22.13], [-3.27, 4.81, 23.89], [-1.81, 8.55, 23.68], [-6.88, 9.39, 7.07], [-8.6, 3.59, 6.58], [-8.6, 2.43, 8.33], [0.0, 1.22, 8.39], [-6.88, 9.73, 10.12], [-8.6, 3.64, 10.09], [-8.6, 2.43, 11.81], [0.0, 1.22, 11.81], [-10.32, 0.0, 13.53], [-8.6, 3.65, 13.53], [-8.6, 2.43, 15.25], [0.0, 1.22, 15.25], [-10.32, 0.0, 16.97], [-8.6, 3.65, 16.97], [-8.6, 2.43, 18.69], [0.0, 1.22, 18.69], [-10.3, 0.0, 20.42], [-8.6, 3.65, 20.42], [-8.62, 2.47, 22.16], [0.03, 1.21, 22.15], [3.4, 9.68, 23.87], [-8.58, 3.82, 23.93], [-0.0, 4.53, 7.07], [1.72, 8.45, 6.58], [1.72, 7.3, 8.33], [0.0, 6.08, 8.39], [0.0, 4.86, 10.12], [1.72, 8.51, 10.09], [1.72, 7.3, 11.81], [0.0, 6.08, 11.81], [0.0, 4.86, 13.53], [1.72, 8.51, 13.53], [1.72, 7.3, 15.25], [0.0, 6.08, 15.25], [0.0, 4.86, 16.97], [1.72, 8.51, 16.97], [1.72, 7.3, 18.69], [0.0, 6.08, 18.69], [-0.01, 4.85, 20.38], [1.73, 8.52, 20.4], [1.68, 7.29, 22.1], [-0.02, 6.1, 22.04], [-0.08, 5.09, 23.88], [1.66, 8.44, 23.82], [-7.66, 5.53, 44.63], [-9.13, 0.29, 44.59], [-6.71, 2.33, 44.24], [-4.78, 6.79, 44.3], [-3.67, 2.84, 43.63], [-0.41, 5.19, 43.37], [-5.82, 5.06, 43.83], [-8.71, 2.09, 43.77], [-2.03, 3.74, 43.04], [1.48, 6.02, 43.18], [-5.21, 1.62, 43.15], [-5.15, 8.51, 43.43], [-1.7, 7.07, 42.98], [-1.84, 0.03, 42.88], [-3.11, 9.43, 42.92], [-7.16, 7.93, 42.83], [-1.13, 2.21, 42.12], [0.44, 7.68, 42.43], [-2.82, 5.32, 42.09], [-3.8, 0.46, 41.97], [-8.89, 0.84, 41.85], [-7.52, 5.33, 41.75], [-4.81, 7.69, 41.42], [-6.13, 2.24, 41.46], [-1.87, 7.61, 40.86], [2.04, 9.46, 40.78], [-7.04, 0.19, 40.92], [-6.89, 7.41, 40.78], [-0.13, 8.71, 40.5], [-0.09, 1.49, 40.47], [-3.58, 6.26, 40.42], [-6.97, 3.79, 40.38], [-3.55, 2.45, 40.09], [-0.2, 5.16, 40.01], [-4.99, 4.67, 40.05], [-9.02, 3.09, 40.03], [0.53, 7.09, 39.25], [-1.5, 2.43, 39.23], [-4.21, 0.54, 39.22], [-2.18, 5.27, 39.19], [-7.34, 5.27, 38.83], [-9.37, 0.54, 38.8], [-6.66, 2.42, 38.79], [-4.63, 7.09, 38.77], [-3.86, 3.02, 37.95], [0.18, 4.62, 37.95], [-5.34, 5.15, 37.96], [-8.68, 2.47, 37.95], [-1.85, 3.82, 37.61], [1.6, 6.26, 37.59], [-5.28, 1.39, 37.58], [-5.29, 8.68, 37.56], [-1.8, 7.34, 37.22], [-1.9, 0.28, 37.21], [-3.26, 9.48, 37.22], [-7.3, 7.88, 37.22], [-1.19, 2.22, 36.41], [0.22, 7.29, 36.38], [-2.49, 5.4, 36.38], [-3.9, 0.4, 36.34], [-9.06, 0.41, 35.99], [-7.65, 5.4, 35.95], [-4.94, 7.29, 35.94], [-6.35, 2.22, 35.92], [-2.14, 7.88, 35.1], [1.9, 9.48, 35.1], [-7.06, 0.28, 35.11], [-6.96, 7.34, 35.1], [-0.13, 8.68, 34.77], [-0.12, 1.39, 34.75], [-3.56, 6.26, 34.73], [-7.01, 3.82, 34.71], [-3.52, 2.47, 34.38], [-0.18, 5.15, 34.37], [-4.98, 4.62, 34.38], [-9.02, 3.02, 34.37], [0.53, 7.09, 33.56], [-1.5, 2.43, 33.54], [-4.21, 0.54, 33.53], [-2.18, 5.27, 33.49], [-7.34, 5.27, 33.14], [-9.37, 0.54, 33.1], [-6.66, 2.42, 33.09], [-4.63, 7.09, 33.07], [-3.86, 3.02, 32.26], [0.18, 4.62, 32.26], [-5.34, 5.15, 32.27], [-8.68, 2.47, 32.25], [-1.85, 3.82, 31.92], [1.6, 6.26, 31.9], [-5.28, 1.39, 31.89], [-5.29, 8.68, 31.86], [-1.8, 7.34, 31.53], [-1.9, 0.28, 31.52], [-3.26, 9.48, 31.53], [-7.3, 7.88, 31.53], [-1.19, 2.22, 30.71], [0.22, 7.29, 30.69], [-2.49, 5.4, 30.68], [-3.9, 0.4, 30.65], [-9.05, 0.44, 30.4], [-7.71, 5.41, 30.24], [-4.91, 7.37, 30.22], [-6.26, 2.21, 30.19], [-2.12, 7.89, 29.42], [1.89, 9.45, 29.42], [-7.09, 0.28, 29.43], [-6.96, 7.34, 29.42], [-0.17, 8.64, 29.1], [-0.0, 1.41, 29.12], [-3.56, 6.3, 29.04], [-7.06, 3.8, 29.0], [-3.58, 2.38, 28.78], [-0.09, 5.05, 28.76], [-5.07, 4.8, 28.76], [-8.97, 2.93, 28.9], [0.43, 7.04, 27.81], [-1.59, 2.1, 27.67], [-4.29, 0.56, 27.86], [-2.14, 5.2, 27.91], [-7.55, 5.04, 27.33], [-9.17, 0.39, 27.69], [-6.5, 2.55, 27.36], [-4.45, 7.17, 27.29], [-3.89, 3.18, 26.77], [0.11, 4.26, 26.82], [-5.31, 5.12, 26.64], [-8.51, 2.3, 26.46], [-1.89, 3.85, 26.39], [1.56, 6.24, 26.3], [-5.15, 1.55, 26.12], [-5.6, 8.62, 26.35], [-1.85, 7.13, 25.86], [-1.78, 0.11, 26.38], [-6.91, 0.71, 25.42], [-7.28, 7.66, 26.52], [-0.01, 0.61, 25.3], [-0.15, 6.14, 25.05], [-3.05, 5.48, 25.3], [-3.47, 0.78, 25.17]], "largest_force_eV_per_A": 0.071}, "notes_on_the_results": {"warnings": ["In the slab of BiScO₃, the elements' potentials have shifted from the bulk's by amounts that differ by 0.38 eV, and their mean places its edges.", "The joined cell has rearranged, moving an atom of O in BiScO₃ by 2.0 Å, and another search could end elsewhere.", "The crystals have begun to react or mix, and the values include that. These atoms have lost at least half of their shortest bonds to their own crystal, and are bonded to the other: 1 O of BiScO₃ (from Sc to Be).", "Alone, the slab of BiScO₃ has rearranged, moving an atom of Bi by 2.1 Å. Its bare levels are that slab's, and the work is measured against it.", "The joined cell is the search's own, and wasn't started again from the lower bare film, so it may not be the lowest. A lower one would have a higher work, and could have another line-up and dipole.", "The comparison with measurements had each search's own bare slabs and joined cell, so it doesn't test a work that is found this way.", "The comparison with measurements had no search of the whole zone, and took every spin–orbit shift from r²SCAN, so it doesn't test how the edges of BiScO₃ are found here."]}, "run_times": ["structure search with the learned potential PET-MAD and D3 (272 atoms): 883 s on 16 vCPUs (AMD EPYC).", "r²SCAN+rVV10 potentials and edges of a bulk crystal in our DFT code, 2 runs (2 to 20 atoms): 4 to 12 s each on 16 vCPUs (AMD EPYC).", "HSE06 band edges of a bulk crystal in our DFT code (2 atoms): 6 s on 16 vCPUs (AMD EPYC).", "HSE06 band edges of a bulk crystal in our DFT code (20 atoms): 8 s on 60 vCPUs (AMD EPYC).", "r²SCAN+rVV10 relaxation of a slab in our DFT code, 3 runs (132 to 272 atoms): 92 to 482 s each on 16 vCPUs (AMD EPYC, Intel Xeon).", "r²SCAN+rVV10 single point of a slab in our DFT code, 3 runs (132 to 272 atoms): 34 to 412 s each on 16 vCPUs (AMD EPYC, Intel Xeon).", "r²SCAN+rVV10 relaxation of the film that starts from the table's slab in our DFT code (140 atoms): 248 s on 16 vCPUs (Intel Xeon).", "r²SCAN+rVV10 single point of the film that starts from the table's slab in our DFT code (140 atoms): 137 s on 16 vCPUs (Intel Xeon).", "HSE06 band edges of BeS, at listed points and over the zone, in our DFT code (2 atoms): 8 s on 16 vCPUs (AMD EPYC).", "HSE06 band edges of BiScO₃, at listed points and over the zone, in our DFT code (20 atoms): 48 s on 16 vCPUs (Intel Xeon).", "HSE06 band edges of BiScO₃ over the zone, without and with spin–orbit coupling, each started from r²SCAN, in our DFT code (20 atoms): 552 s on 16 vCPUs (Intel Xeon)."]}